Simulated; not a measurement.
{"material": "amorphous Al₄₅Si₃₆La₁₉ oxide", "family": "silicate, aluminate and oxynitride glasses", "design": {"Al": 45, "Mg": 0, "Sr": 0, "La": 19, "Y": 0, "Sc": 0, "Ta": 0, "Ti": 0, "nitrogen": 0}, "nominal_atomic_percent": {"Al": 16.79, "Si": 13.43, "La": 7.09, "O": 62.69}, "method": "One small cell of this glass, which a learned potential quenched from the melt. r²SCAN in the DFT code relaxed the atoms without spin, in a cell whose volume the potential had set, and HSE06 was run on the result. A gap lies between a cell's highest filled and lowest empty levels at Γ, so tail and defect states count. The formation energy is from the elements' crystals and O₂ and N₂ molecules, with no correction. The quench is many orders of magnitude faster than any real melt's, and the glass has no hydrogen or pores, so a deposited film may be denser or lighter. This composition may crystallise or unmix when it is really melted.", "check_against_measurements": "None of these values has been checked against measurements.", "atoms_in_the_cell": {"Al": 14, "La": 6, "O": 52, "Si": 11}, "shows_crystalline_order": false, "formation_energy_ev_per_atom": -3.185, "r2scan_gap_ev": 4.383, "hse06_gap_ev": 5.736, "relaxation": {"converged": true, "steps": 7, "energy_change_ev": -0.104, "largest_force_left_ev_per_angstrom": 0.05}, "structure_from_the_learned_potential": {"cubic_cell_side_angstrom": 10.445, "positions_angstrom": {"Al": [[8.187, 8.502, 5.93], [3.862, 1.288, 0.43], [1.054, 4.886, 4.674], [8.736, 5.586, 6.444], [3.069, 8.279, 7.31], [8.22, 8.597, 1.299], [5.423, 7.639, 0.755], [7.92, 2.686, 6.698], [3.787, 0.881, 3.065], [2.901, 0.832, 7.963], [0.484, 3.599, 7.188], [3.044, 7.432, 4.263], [8.555, 1.274, 1.322], [5.838, 8.811, 3.546]], "La": [[4.249, 4.529, 2.702], [5.765, 0.123, 6.166], [9.88, 0.322, 8.599], [0.858, 9.988, 5.216], [10.436, 4.903, 1.433], [5.059, 4.426, 7.124]], "O": [[1.592, 8.538, 0.52], [2.101, 4.435, 0.729], [10.343, 4.931, 6.131], [1.755, 3.431, 5.922], [9.843, 2.501, 1.652], [8.966, 6.687, 7.792], [9.045, 10.089, 1.154], [7.501, 4.38, 6.729], [3.838, 7.69, 1.405], [1.106, 4.149, 8.716], [8.229, 6.674, 5.14], [6.482, 8.572, 1.855], [6.336, 3.898, 3.315], [2.416, 8.15, 5.725], [4.395, 7.091, 7.419], [9.552, 2.485, 7.317], [3.983, 2.236, 1.954], [4.971, 10.346, 3.843], [6.765, 1.871, 7.836], [7.088, 2.056, 5.243], [5.872, 5.888, 0.759], [2.71, 1.219, 9.619], [3.306, 10.337, 1.589], [9.076, 9.765, 6.845], [2.78, 1.356, 4.449], [3.849, 9.851, 7.475], [7.389, 1.581, 2.574], [1.599, 8.371, 8.343], [8.872, 3.32, 3.914], [6.444, 3.693, 9.667], [8.356, 5.444, 10.161], [0.924, 3.612, 3.398], [2.153, 8.597, 3.175], [8.103, 1.661, 10.079], [0.083, 6.72, 9.965], [7.053, 9.166, 4.756], [3.786, 4.165, 8.926], [10.392, 5.94, 3.679], [8.82, 7.303, 2.349], [6.743, 8.367, 7.191], [5.452, 8.274, 9.592], [4.169, 3.615, 4.969], [3.803, 1.969, 6.866], [4.766, 7.501, 3.986], [2.557, 6.328, 9.55], [10.386, 1.076, 3.877], [6.346, 6.036, 8.61], [1.29, 0.71, 7.279], [9.712, 8.436, 4.665], [2.538, 5.741, 4.168], [5.446, 1.268, 10.133], [8.278, 8.056, 10.043]], "Si": [[6.719, 5.234, 10.006], [10.173, 2.516, 3.288], [1.505, 7.523, 9.694], [6.652, 2.07, 9.48], [2.713, 8.792, 1.673], [7.327, 2.717, 3.719], [2.41, 4.664, 9.577], [3.081, 2.558, 5.506], [5.764, 7.565, 8.198], [8.991, 6.799, 9.378], [9.282, 7.096, 3.885]]}}, "structure_relaxed_by_dft": {"cubic_cell_side_angstrom": 10.445, "positions_angstrom": {"Al": [[8.196, 8.502, 5.935], [3.853, 1.275, 0.436], [1.064, 4.874, 4.677], [8.745, 5.583, 6.455], [3.055, 8.29, 7.318], [8.21, 8.6, 1.323], [5.431, 7.638, 0.745], [7.909, 2.693, 6.703], [3.799, 0.856, 3.069], [2.902, 0.838, 7.979], [0.488, 3.56, 7.169], [3.053, 7.418, 4.287], [8.524, 1.275, 1.339], [5.83, 8.76, 3.564]], "La": [[4.301, 4.576, 2.729], [5.751, 0.122, 6.163], [9.928, 0.32, 8.607], [0.864, 10.009, 5.205], [0.001, 4.916, 1.438], [5.016, 4.483, 7.069]], "O": [[1.611, 8.502, 0.522], [2.114, 4.505, 0.688], [10.347, 4.916, 6.131], [1.752, 3.403, 5.895], [9.822, 2.506, 1.653], [8.981, 6.696, 7.797], [9.032, 10.093, 1.209], [7.504, 4.388, 6.73], [3.847, 7.629, 1.405], [1.113, 4.115, 8.698], [8.254, 6.667, 5.147], [6.47, 8.568, 1.863], [6.344, 3.962, 3.369], [2.41, 8.149, 5.733], [4.4, 7.102, 7.4], [9.54, 2.472, 7.3], [3.993, 2.222, 1.963], [4.943, 10.286, 3.871], [6.762, 1.893, 7.848], [7.088, 2.069, 5.239], [5.908, 5.9, 0.754], [2.681, 1.208, 9.638], [3.332, 10.294, 1.59], [9.1, 9.753, 6.866], [2.783, 1.309, 4.462], [3.845, 9.86, 7.467], [7.356, 1.64, 2.569], [1.578, 8.451, 8.353], [8.873, 3.351, 3.914], [6.434, 3.686, 9.729], [8.373, 5.418, 10.13], [0.92, 3.627, 3.368], [2.174, 8.56, 3.173], [8.093, 1.635, 10.084], [0.08, 6.737, 9.963], [7.041, 9.156, 4.768], [3.781, 4.179, 8.882], [10.437, 5.974, 3.681], [8.805, 7.293, 2.364], [6.748, 8.371, 7.206], [5.414, 8.284, 9.587], [4.168, 3.568, 4.941], [3.785, 1.988, 6.878], [4.775, 7.424, 3.983], [2.538, 6.346, 9.423], [10.362, 1.105, 3.892], [6.352, 6.048, 8.605], [1.293, 0.749, 7.271], [9.691, 8.468, 4.649], [2.572, 5.715, 4.213], [5.424, 1.27, 10.106], [8.262, 8.038, 10.067]], "Si": [[6.73, 5.235, 9.988], [10.162, 2.53, 3.281], [1.495, 7.537, 9.666], [6.65, 2.067, 9.49], [2.734, 8.748, 1.673], [7.329, 2.756, 3.732], [2.404, 4.69, 9.529], [3.078, 2.525, 5.498], [5.759, 7.573, 8.201], [8.988, 6.792, 9.386], [9.306, 7.104, 3.887]]}}, "run_times": ["a learned potential's quench at 7 K/ps in LAMMPS, 4 melts to a run, 4 runs (402 atoms): 4,800 to 4,900 s each on 4 vCPUs (AMD EPYC).", "a learned potential's quench of 6 small cells in LAMMPS (83 atoms): 316 s on 4 vCPUs (AMD EPYC).", "r²SCAN relaxation, 6 runs (78 to 83 atoms): 39 to 70 s each on 16 vCPUs (AMD EPYC, Intel Xeon).", "r²SCAN single point, 6 runs (78 to 83 atoms): 8 to 12 s each on 16 vCPUs (AMD EPYC, Intel Xeon).", "HSE06 single point, 6 runs (78 to 83 atoms): 13 to 23 s each on 16 vCPUs (AMD EPYC)."]}